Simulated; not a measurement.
{"property": "local vibrational modes of a defect", "host": "zinc-blende GaAs", "formula": "GaAs", "defect": "Ga on a site of As paired with an interstitial H", "symbol": "Ga_As–H_i", "charge": "0", "method": "Plane-wave PAW DFT in VASP 6.6.1, in the meta-GGA r²SCAN, was to relax the defect in a supercell, of 64 sites with a 2×2×2 k-mesh, and find its modes by finite displacements. The form and spin that it starts from were the lowest at this charge in HSE06, in a search of many sites, shapes and spins in our DFT code, on an earlier build, in which this charge is stable for some Fermi levels. That leaves out states whose carrier spreads into the host's bands. Such a search misses a lower form in about 4% of cases.", "no_result_in_r²SCAN_in_that_cell": "Its highest filled level and its lowest empty one nearly coincide. So it has no wavenumbers here, which doesn't show that the real defect lacks local modes.", "run_times": ["r²SCAN relaxation, force constants and local modes, in VASP, with no result: 3,427 s on 32 vCPUs (AMD EPYC)."]}